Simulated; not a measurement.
{"series": "Wet etching by water, helped by H₃PO₄, with 3 further water molecules: Si–NHSiH₃, with OH or F on the centre", "what_changes": "the number of F groups on the centre", "about": "These values are gathered from the members' own records, and the series may have further members that aren't given here. A pair of members is compared in the methods that have both. The methods disagree on it if two put it in opposite orders, each by more than any stated margin, and it's otherwise too close to tell if one is within that margin. Signs are counted likewise. A percentage is null where the mean size is within the margin. Agreement between methods doesn't show that they're right.", "quantities": [{"quantity": "the free-energy barrier at 25 °C, in kJ/mol, as the largest rise from the separate reactants, their complex or an intermediate", "methods_and_checks": ["Each cluster is a free molecule, whose name gives the bond that breaks after a dash, or as atoms 1 and 2 of its SMILES, and one step's rate isn't a film's etch rate. The functionals' values are def2-TZVPD single points by PySCF 2.15.1, in SMD water unless another continuum is named, on B3LYP-D4's structures, which a learned potential proposed, and with B3LYP-D4's vibrations. Any CCSD(T) is Psi4 1.11's DLPNO, with MP2's correction to the basis limit and ωB97M-V's solvation. The separate reactants are the cluster alone, and the etchant with its waters, each at 1 mol/L but for water, which is pure. Every method's barrier is along the path whose top is the lowest found by ωB97M-V, though it may start from a minimum beside that path, and every method's highest free energy is on that same path, which needn't be the lowest by the other methods. These calculations missed their check against measurements. ωB97M-V's barriers are 13 kJ/mol (17%) off on average for molecules in water, and order 49 of 53 clearly different pairs rightly, but its differences are about as far off as the measured ones are large. Against films' etch rates it's 27 kJ/mol (30%) off for Si, Ge and their compounds, and 44 (54%) too low for metals' oxides. It orders only 24 of 35 clear pairs of films rightly, and wrongly makes nitride faster than silica in dilute HF, and Ge slower than Si in H₂O₂.", "Water's own path also runs in such a bath, so a barrier above water's doesn't mean that this etchant slows the step."], "members": [{"member": "Si(OH)₃–NHSiH₃", "note": "Associative.", "ωB97M-V": 40.7, "PBE0-D3(BJ)": 40.6, "r²SCAN-D4": 35.1, "LC-ωPBE-D3(BJ)": 41.6, "ωB97M-V in C-PCM": 44.1}, {"member": "Si(OH)₂F–NHSiH₃", "note": "Associative.", "ωB97M-V": 44.4, "PBE0-D3(BJ)": 37.7, "r²SCAN-D4": 32.0, "LC-ωPBE-D3(BJ)": 38.9, "ωB97M-V in C-PCM": 42.7}], "agreement": {"margin": 4.0, "all methods": {"on_each_member's_sign": {"agree": 2, "disagree": 0}, "on_each_pair's_order": {"agree": 0, "disagree": 0, "too_close_to_tell": 1}}, "PBE0-D3(BJ) against ωB97M-V": {"on_each_member's_sign": {"agree": 2, "disagree": 0}, "on_each_pair's_order": {"agree": 0, "disagree": 0, "too_close_to_tell": 1}, "mean_difference": -3.4, "mean_absolute_difference_as_percent_of_the_mean_size": 8.0, "mean_absolute_difference_in_changes_between_members_as_percent_of_their_mean_size": null}, "r²SCAN-D4 against ωB97M-V": {"on_each_member's_sign": {"agree": 2, "disagree": 0}, "on_each_pair's_order": {"agree": 0, "disagree": 0, "too_close_to_tell": 1}, "mean_difference": -9.0, "mean_absolute_difference_as_percent_of_the_mean_size": 21.2, "mean_absolute_difference_in_changes_between_members_as_percent_of_their_mean_size": null}, "LC-ωPBE-D3(BJ) against ωB97M-V": {"on_each_member's_sign": {"agree": 2, "disagree": 0}, "on_each_pair's_order": {"agree": 0, "disagree": 0, "too_close_to_tell": 1}, "mean_difference": -2.3, "mean_absolute_difference_as_percent_of_the_mean_size": 7.5, "mean_absolute_difference_in_changes_between_members_as_percent_of_their_mean_size": null}, "ωB97M-V in C-PCM against ωB97M-V": {"on_each_member's_sign": {"agree": 2, "disagree": 0}, "on_each_pair's_order": {"agree": 0, "disagree": 0, "too_close_to_tell": 1}, "mean_difference": 0.85, "mean_absolute_difference_as_percent_of_the_mean_size": 6.0, "mean_absolute_difference_in_changes_between_members_as_percent_of_their_mean_size": null}}}, {"quantity": "the path's highest free energy above the separate reactants at 25 °C, in kJ/mol", "methods_and_checks": ["Each cluster is a free molecule, whose name gives the bond that breaks after a dash, or as atoms 1 and 2 of its SMILES, and one step's rate isn't a film's etch rate. The functionals' values are def2-TZVPD single points by PySCF 2.15.1, in SMD water unless another continuum is named, on B3LYP-D4's structures, which a learned potential proposed, and with B3LYP-D4's vibrations. Any CCSD(T) is Psi4 1.11's DLPNO, with MP2's correction to the basis limit and ωB97M-V's solvation. The separate reactants are the cluster alone, and the etchant with its waters, each at 1 mol/L but for water, which is pure. Every method's barrier is along the path whose top is the lowest found by ωB97M-V, though it may start from a minimum beside that path, and every method's highest free energy is on that same path, which needn't be the lowest by the other methods. These calculations missed their check against measurements. ωB97M-V's barriers are 13 kJ/mol (17%) off on average for molecules in water, and order 49 of 53 clearly different pairs rightly, but its differences are about as far off as the measured ones are large. Against films' etch rates it's 27 kJ/mol (30%) off for Si, Ge and their compounds, and 44 (54%) too low for metals' oxides. It orders only 24 of 35 clear pairs of films rightly, and wrongly makes nitride faster than silica in dilute HF, and Ge slower than Si in H₂O₂.", "Water's own path also runs in such a bath, so a barrier above water's doesn't mean that this etchant slows the step."], "members": [{"member": "Si(OH)₃–NHSiH₃", "ωB97M-V": 40.7, "PBE0-D3(BJ)": 40.6, "r²SCAN-D4": 35.1, "LC-ωPBE-D3(BJ)": 41.6, "ωB97M-V in C-PCM": 44.1}, {"member": "Si(OH)₂F–NHSiH₃", "ωB97M-V": 44.4, "PBE0-D3(BJ)": 37.7, "r²SCAN-D4": 32.0, "LC-ωPBE-D3(BJ)": 38.9, "ωB97M-V in C-PCM": 42.7}], "agreement": {"margin": 4.0, "all methods": {"on_each_member's_sign": {"agree": 2, "disagree": 0}, "on_each_pair's_order": {"agree": 0, "disagree": 0, "too_close_to_tell": 1}}, "PBE0-D3(BJ) against ωB97M-V": {"on_each_member's_sign": {"agree": 2, "disagree": 0}, "on_each_pair's_order": {"agree": 0, "disagree": 0, "too_close_to_tell": 1}, "mean_difference": -3.4, "mean_absolute_difference_as_percent_of_the_mean_size": 8.0, "mean_absolute_difference_in_changes_between_members_as_percent_of_their_mean_size": null}, "r²SCAN-D4 against ωB97M-V": {"on_each_member's_sign": {"agree": 2, "disagree": 0}, "on_each_pair's_order": {"agree": 0, "disagree": 0, "too_close_to_tell": 1}, "mean_difference": -9.0, "mean_absolute_difference_as_percent_of_the_mean_size": 21.2, "mean_absolute_difference_in_changes_between_members_as_percent_of_their_mean_size": null}, "LC-ωPBE-D3(BJ) against ωB97M-V": {"on_each_member's_sign": {"agree": 2, "disagree": 0}, "on_each_pair's_order": {"agree": 0, "disagree": 0, "too_close_to_tell": 1}, "mean_difference": -2.3, "mean_absolute_difference_as_percent_of_the_mean_size": 7.5, "mean_absolute_difference_in_changes_between_members_as_percent_of_their_mean_size": null}, "ωB97M-V in C-PCM against ωB97M-V": {"on_each_member's_sign": {"agree": 2, "disagree": 0}, "on_each_pair's_order": {"agree": 0, "disagree": 0, "too_close_to_tell": 1}, "mean_difference": 0.85, "mean_absolute_difference_as_percent_of_the_mean_size": 6.0, "mean_absolute_difference_in_changes_between_members_as_percent_of_their_mean_size": null}}}]}